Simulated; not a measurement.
{"material": "F-43m ZnSe(110) on Fm-3m CrN(100)", "family": "junctions of semiconductors and insulators", "design": {"substrate": "CrN", "film": "ZnSe", "fit": 1}, "method": "One abrupt interface between two stoichiometric slabs in vacuum, at 0 K, with the film strained to the substrate. Indices are on the axes of each space group's standard setting. Each crystal was relaxed beforehand in r²SCAN+rVV10 in VASP. The learned potential PET-MAD ranked its faces and endings, and with D3 chose the arrangement, and but for magnetic metals and some other magnets set the film's thinning and inner displacements and each slab's far face, which DFT holds as they are. r²SCAN+rVV10 in our DFT code (PAW, 480 eV, dipole correction) relaxed up to 6 Å on each side of the interface, and the same atoms of each slab alone, for up to three pairs of endings. The values are those of the pair with the highest work of separation less the cost of its two cuts, which is the potential's less what the bare slabs gain in DFT. Band edges are those of the unstrained bulk crystals in HSE06, plus any spin–orbit shift from r²SCAN in VASP, lined up by the atoms' potentials in each slab's middle, and followed to the interface along any field there.", "check_against_measurements": {"summary": "The valence offsets were compared with published measurements on 103 pairs, whatever face was measured, and the conduction offsets on 40, many of them derived from measured gaps. They were 0.91 and 0.93 eV off (root mean square). Half of the valence offsets were within 0.38 eV, but 19 missed by over 1 eV, and the worst by 3.9 eV. Sorted afterwards, those with a face that is said to be made neutral by a partly filled plane, or with a warning of a field, did no better than predicting no change, and those with a gap of over 6 eV were about 1.2 eV off. The work and the dipole are unchecked. About a fifth of the library was added after this comparison: most of its magnets, ordered alloys and semimetals, every crystal of over 24 atoms, and those with Pr, Nd or a noble gas.", "properties": {"valence offset": {"bar": "missed, with a mean error in a change of 0.92 eV, against a bar of 0.35 and 1.76 for predicting no change", "least_change_taken_as_resolved": "0.95 eV"}, "conduction offset": {"bar": "missed, with a mean error in a change of 0.70 eV, against a bar of 0.35 and 1.42 for predicting no change", "least_change_taken_as_resolved": "0.95 eV"}}}, "known_limit": "Our DFT code often warns that a k-mesh, which is shifted off Γ, lacks the crystal's symmetry. For 107 bulk crystals with that warning, the HSE06 gaps were within 0.1 eV of VASP's. Its effect on the slabs is untested.", "warnings": ["Real CrN has another antiferromagnetic order than this one.", "HSE06 can miss a magnet's gap by over 1 eV. It makes those of iron(III)'s and chromium(III)'s oxides too wide, and those of manganese(II)'s compounds too narrow.", "Nothing tests how far the two crystals would react in time, or whether this interface could be grown. Other faces, endings or oxygen contents can give very different values."], "substrate": {"formula": "CrN", "space_group": "Fm-3m", "lattice_lengths_A": [4.15, 4.15, 4.15], "face": "(100)", "cells_in_the_ending": 1, "outer_planes_before_relaxing": "Cr₂N₂, Cr₂N₂ at 2.1 Å", "on_the_relaxed_bare_face": "each element's outermost atom lies at a depth of 0.0 Å for N and 0.1 Å for Cr", "space_group_note": "The group is that without the spins. The cell was relaxed in a magnetic order of lower symmetry.", "hse06_gap_eV": 1.62, "r2scan_rvv10_gap_without_spin_orbit_coupling_eV": 0.29, "spin_orbit_coupling_included": false, "bare_ionisation_energy_eV": 4.92, "bare_electron_affinity_eV": 3.3}, "film": {"formula": "ZnSe", "space_group": "F-43m", "lattice_lengths_A": [5.645, 5.645, 5.645], "face": "(110)", "cells_in_the_ending": 1, "outer_planes_before_relaxing": "ZnSe, ZnSe at 2.0 Å", "on_the_relaxed_bare_face": "each element's outermost atom lies at a depth of 0.0 Å for Se and 0.6 Å for Zn", "note": "The lattice lengths are the unstrained crystal's, and the bare levels the strained film's.", "hse06_gap_eV": 2.34, "r2scan_rvv10_gap_without_spin_orbit_coupling_eV": 1.87, "spin_orbit_coupling_included": true, "bare_ionisation_energy_eV": 6.17, "bare_electron_affinity_eV": 3.83}, "fit": "3 cells of ZnSe(110) on 4 of CrN(100), with [001] along [01-1], in 68.8 Å² and 236 atoms; the film is strained by +2.1% and −0.3% in the plane and −0.8% along its normal", "values": {"valence_offset_eV": -0.24, "conduction_offset_eV": 0.48, "work_of_separation_J_per_m2": 0.69, "shortest_distance_across_A": 2.07, "interface_dipole_eV": 1.01, "alignment": "straddling (type I), with the lower conduction edge in CrN and the higher valence edge in CrN"}, "standard_errors": {}, "definitions": {"valence_offset_eV": "The film's valence edge less the substrate's.", "conduction_offset_eV": "The film's conduction edge less the substrate's.", "work_of_separation_J_per_m2": "The energy to part the interface into two relaxed slabs, with the film still strained.", "shortest_distance_across_A": "The shortest distance between an atom of the substrate and one of the film.", "interface_dipole_eV": "How far joining raises the film's levels against the substrate's, from where a common vacuum level puts them."}, "search": ["the learned potential PET-MAD, with D3's dispersion, relaxed 32 placings, and has a work of separation of 0.43 J/m² for this one", "CrN ends, before relaxing and in one cell of its face, in Cr₂N₂, Cr₂N₂ at 2.1 Å", "ZnSe ends, before relaxing and in one cell of its face, in ZnSe, ZnSe at 2.0 Å", "the potential has no spin, and was given Al in place of Cr", "in the search, magnetic CrN kept its bulk's structure throughout"], "other_endings": [], "bonding": "shortest distance across 2.07 Å (Zn–N, the film's atom first); contacts within 1.17 times their covalent radii and 0.7 Å of both atoms' shortest: Zn–N 4.4 per nm² at 2.07–2.21 Å, Se–Cr 5.8 per nm² at 2.53–2.83 Å, Zn–Cr 2.9 per nm² at 2.76–2.77 Å", "magnetism": ["bulk CrN is antiferromagnetic, with 2.8 µB on Cr, which came lowest from 3 collinear starts in VASP's r²SCAN before it was relaxed, by 23 meV for each magnetic atom; longer and non-collinear orders weren't tried, and the real crystal's may differ", "in our DFT code's spheres, which differ from VASP's, its magnetic atoms nearest the interface have 2.3 to 2.4 µB on Cr, against 2.3 µB on Cr at the bare face; inside the slab they have 2.3 to 2.4 µB on Cr", "CrN's cells are counted as magnetic ones, and its slab's moments needn't cancel", "with spins started as in the bulk, the joined cell has 0.0 µB, and its parts 0.0"], "moments_of_the_structures_atoms_bohr_magnetons": [2.42, -0.0, -2.42, 0.0, 2.35, 0.04, -2.35, -0.04, 2.37, -0.0, -2.37, 0.0, 2.36, -0.0, -2.36, 0.0, 2.36, 0.0, -2.37, -0.0, 2.36, 0.0, -2.36, 0.0, 2.37, 0.0, -2.37, -0.0, 2.31, 0.01, -2.31, -0.0, 2.33, 0.01, -2.34, -0.0, 2.21, -0.02, -2.25, 0.04, 2.32, -0.01, -2.26, -0.01, 2.42, -0.0, -2.42, 0.0, 2.35, 0.04, -2.35, -0.04, 2.37, -0.0, -2.37, 0.0, 2.36, -0.0, -2.36, 0.0, 2.36, 0.0, -2.36, 0.0, 2.36, 0.0, -2.37, 0.0, 2.37, -0.0, -2.37, -0.0, 2.37, -0.0, -2.33, 0.0, 2.36, 0.01, -2.36, 0.01, 2.26, -0.01, -2.34, 0.04, 2.33, -0.01, -2.26, -0.01, 2.42, -0.0, -2.42, 0.0, 2.35, 0.04, -2.35, -0.04, 2.37, -0.0, -2.37, 0.0, 2.36, -0.0, -2.36, 0.0, 2.36, 0.0, -2.37, 0.0, 2.36, 0.0, -2.36, 0.0, 2.37, -0.0, -2.37, -0.0, 2.37, -0.0, -2.35, 0.0, 2.36, 0.01, -2.36, 0.02, 2.27, -0.01, -2.36, 0.04, 2.38, -0.01, -2.32, -0.01, 2.42, -0.0, -2.42, 0.0, 2.35, 0.04, -2.35, -0.04, 2.37, -0.0, -2.37, 0.0, 2.36, -0.0, -2.36, 0.0, 2.36, 0.0, -2.37, 0.0, 2.36, 0.0, -2.37, 0.0, 2.36, -0.0, -2.37, -0.0, 2.37, 0.01, -2.33, -0.0, 2.33, 0.01, -2.34, 0.01, 2.26, -0.02, -2.34, 0.04, 2.37, -0.01, -2.32, -0.01, -0.0, 0.0, -0.0, -0.0, -0.0, 0.0, 0.0, -0.0, -0.0, 0.0, 0.0, -0.0, -0.0, 0.0, 0.0, -0.0, -0.0, 0.0, 0.0, -0.02, -0.0, 0.0, 0.0, -0.0, -0.0, 0.0, 0.0, -0.0, -0.0, 0.0, 0.0, -0.0, -0.0, 0.0, 0.0, -0.0, -0.0, 0.0, 0.0, -0.02, -0.0, 0.0, -0.0, -0.0, -0.0, 0.0, 0.0, -0.0, -0.0, 0.0, 0.0, -0.0, -0.0, 0.0, 0.0, -0.0, -0.0, 0.0, 0.0, -0.03], "structure": {"cell_A": [[0.0, 5.765, 0.0], [-11.941, 0.0, 0.0], [0.0, 0.0, 56.0]], "symbols": "Cr N Cr N Cr N Cr N Cr N Cr N Cr N Cr N Cr N Cr N Cr N Cr N Cr N Cr N Cr N Cr N Cr N Cr N Cr N Cr N Cr N Cr N Cr N Cr N Cr N Cr N Cr N Cr N Cr N Cr N Cr N Cr N Cr N Cr N Cr N Cr N Cr N Cr N Cr N Cr N Cr N Cr N Cr N Cr N Cr N Cr N Cr N Cr N Cr N Cr N Cr N Cr N Cr N Cr N Cr N Cr N Cr N Cr N Cr N Cr N Cr N Cr N Cr N Cr N Cr N Cr N Cr N Cr N Cr N Cr N Cr N Cr N Cr N Cr N Cr N Cr N Cr N Cr N Cr N Cr N Cr N Cr N Cr N Cr N Cr N Cr N Cr N Cr N Zn Se Zn Se Zn Se Zn Se Zn Se Zn Se Zn Se Zn Se Zn Se Zn Se Zn Se Zn Se Zn Se Zn Se Zn Se Zn Se Zn Se Zn Se Zn Se Zn Se Zn Se Zn Se Zn Se Zn Se Zn Se Zn Se Zn Se Zn Se Zn Se Zn Se", "substrate_atoms": 176, "positions_from_the_learned_potential_A": [[-5.97, 1.84, 7.14], [-7.46, 3.28, 7.14], [-5.97, 4.72, 7.14], [-7.46, 0.4, 7.14], [-7.46, 3.38, 9.21], [-5.97, 4.83, 9.21], [-7.46, 0.5, 9.21], [-5.97, 1.94, 9.21], [-5.97, 4.93, 11.28], [-7.46, 0.61, 11.28], [-5.97, 2.05, 11.28], [-7.46, 3.49, 11.28], [-7.46, 0.71, 13.36], [-5.97, 2.15, 13.36], [-7.46, 3.59, 13.36], [-5.97, 5.03, 13.36], [-5.97, 2.26, 15.43], [-7.46, 3.7, 15.43], [-5.97, 5.14, 15.43], [-7.46, 0.82, 15.43], [-7.46, 3.8, 17.5], [-5.97, 5.24, 17.5], [-7.46, 0.92, 17.5], [-5.97, 2.36, 17.5], [-5.97, 5.35, 19.57], [-7.46, 1.02, 19.57], [-5.97, 2.47, 19.57], [-7.46, 3.91, 19.57], [-7.46, 1.13, 21.65], [-5.97, 2.57, 21.65], [-7.46, 4.01, 21.65], [-5.97, 5.45, 21.65], [-5.97, 2.67, 23.72], [-7.46, 4.12, 23.72], [-5.97, 5.56, 23.72], [-7.46, 1.23, 23.72], [-7.46, 4.22, 25.79], [-5.97, 5.66, 25.79], [-7.46, 1.34, 25.79], [-5.97, 2.78, 25.79], [-8.96, -0.0, 27.86], [-7.46, 1.44, 27.86], [-8.96, 2.88, 27.86], [-7.46, 4.32, 27.86], [-2.99, 1.84, 7.14], [-4.48, 3.28, 7.14], [-2.99, 4.72, 7.14], [-4.48, 0.4, 7.14], [-4.48, 3.38, 9.21], [-2.99, 4.83, 9.21], [-4.48, 0.5, 9.21], [-2.99, 1.94, 9.21], [-2.99, 4.93, 11.28], [-4.48, 0.61, 11.28], [-2.99, 2.05, 11.28], [-4.48, 3.49, 11.28], [-4.48, 0.71, 13.36], [-2.99, 2.15, 13.36], [-4.48, 3.59, 13.36], [-2.99, 5.03, 13.36], [-2.99, 2.26, 15.43], [-4.48, 3.7, 15.43], [-2.99, 5.14, 15.43], [-4.48, 0.82, 15.43], [-4.48, 3.8, 17.5], [-2.99, 5.24, 17.5], [-4.48, 0.92, 17.5], [-2.99, 2.36, 17.5], [-2.99, 5.35, 19.57], [-4.48, 1.02, 19.57], [-2.99, 2.47, 19.57], [-4.48, 3.91, 19.57], [-4.48, 1.13, 21.65], [-2.99, 2.57, 21.65], [-4.48, 4.01, 21.65], [-2.99, 5.45, 21.65], [-2.99, 2.67, 23.72], [-4.48, 4.12, 23.72], [-2.99, 5.56, 23.72], [-4.48, 1.23, 23.72], [-4.48, 4.22, 25.79], [-2.99, 5.66, 25.79], [-4.48, 1.34, 25.79], [-2.99, 2.78, 25.79], [-5.97, -0.0, 27.86], [-4.48, 1.44, 27.86], [-5.97, 2.88, 27.86], [-4.48, 4.32, 27.86], [-0.0, 1.84, 7.14], [-1.49, 3.28, 7.14], [-0.0, 4.72, 7.14], [-1.49, 0.4, 7.14], [-1.49, 3.38, 9.21], [-0.0, 4.83, 9.21], [-1.49, 0.5, 9.21], [-0.0, 1.94, 9.21], [-0.0, 4.93, 11.28], [-1.49, 0.61, 11.28], [-0.0, 2.05, 11.28], [-1.49, 3.49, 11.28], [-1.49, 0.71, 13.36], [-0.0, 2.15, 13.36], [-1.49, 3.59, 13.36], [-0.0, 5.03, 13.36], [-0.0, 2.26, 15.43], [-1.49, 3.7, 15.43], [-0.0, 5.14, 15.43], [-1.49, 0.82, 15.43], [-1.49, 3.8, 17.5], [-0.0, 5.24, 17.5], [-1.49, 0.92, 17.5], [-0.0, 2.36, 17.5], [-0.0, 5.35, 19.57], [-1.49, 1.02, 19.57], [-0.0, 2.47, 19.57], [-1.49, 3.91, 19.57], [-1.49, 1.13, 21.65], [-0.0, 2.57, 21.65], [-1.49, 4.01, 21.65], [-0.0, 5.45, 21.65], [-0.0, 2.67, 23.72], [-1.49, 4.12, 23.72], [-0.0, 5.56, 23.72], [-1.49, 1.23, 23.72], [-1.49, 4.22, 25.79], [0.0, 5.66, 25.79], [-1.49, 1.34, 25.79], [-0.0, 2.78, 25.79], [-2.99, -0.0, 27.86], [-1.49, 1.44, 27.86], [-2.99, 2.88, 27.86], [-1.49, 4.32, 27.86], [-8.96, 1.84, 7.14], [-10.45, 3.28, 7.14], [-8.96, 4.72, 7.14], [-10.45, 0.4, 7.14], [-10.45, 3.38, 9.21], [-8.96, 4.83, 9.21], [-10.45, 0.5, 9.21], [-8.96, 1.94, 9.21], [-8.96, 4.93, 11.28], [-10.45, 0.61, 11.28], [-8.96, 2.05, 11.28], [-10.45, 3.49, 11.28], [-10.45, 0.71, 13.36], [-8.96, 2.15, 13.36], [-10.45, 3.59, 13.36], [-8.96, 5.03, 13.36], [-8.96, 2.26, 15.43], [-10.45, 3.7, 15.43], [-8.96, 5.14, 15.43], [-10.45, 0.82, 15.43], [-10.45, 3.8, 17.5], [-8.96, 5.24, 17.5], [-10.45, 0.92, 17.5], [-8.96, 2.36, 17.5], [-8.96, 5.35, 19.57], [-10.45, 1.02, 19.57], [-8.96, 2.47, 19.57], [-10.45, 3.91, 19.57], [-10.45, 1.13, 21.65], [-8.96, 2.57, 21.65], [-10.45, 4.01, 21.65], [-8.96, 5.45, 21.65], [-8.96, 2.67, 23.72], [-10.45, 4.12, 23.72], [-8.96, 5.56, 23.72], [-10.45, 1.23, 23.72], [-10.45, 4.22, 25.79], [-8.96, 5.66, 25.79], [-10.45, 1.34, 25.79], [-8.96, 2.78, 25.79], [0.0, 0.0, 27.86], [-10.45, 1.44, 27.86], [-11.94, 2.88, 27.86], [-10.45, 4.32, 27.86], [-11.38, 4.05, 48.23], [-1.43, 2.91, 48.86], [-9.39, 1.59, 46.82], [-11.38, 0.15, 46.73], [-11.38, 4.45, 44.74], [-9.39, 3.01, 44.78], [-9.39, 1.58, 42.79], [-11.38, 0.14, 42.79], [-11.38, 4.46, 40.81], [-9.39, 3.03, 40.81], [-9.39, 1.58, 38.83], [-11.38, 0.14, 38.83], [-11.38, 4.46, 36.85], [-9.39, 3.03, 36.85], [-9.4, 1.58, 34.9], [-11.38, 0.13, 34.85], [-11.4, 4.47, 32.85], [-9.4, 3.04, 32.9], [-9.42, 1.21, 31.37], [-11.42, 0.05, 30.81], [-3.42, 4.05, 48.23], [-5.41, 2.91, 48.86], [-1.43, 1.59, 46.82], [-3.42, 0.15, 46.73], [-3.42, 4.45, 44.74], [-1.43, 3.01, 44.78], [-1.43, 1.58, 42.79], [-3.42, 0.14, 42.79], [-3.42, 4.46, 40.81], [-1.43, 3.03, 40.81], [-1.43, 1.58, 38.83], [-3.42, 0.14, 38.83], [-3.42, 4.46, 36.85], [-1.43, 3.03, 36.85], [-1.43, 1.57, 34.91], [-3.42, 0.13, 34.85], [-3.41, 4.47, 32.84], [-1.43, 3.04, 32.92], [-1.44, 1.25, 31.37], [-3.4, 0.05, 30.81], [-7.4, 4.05, 48.23], [-9.39, 2.91, 48.86], [-5.41, 1.59, 46.82], [-7.4, 0.15, 46.73], [-7.4, 4.45, 44.74], [-5.41, 3.01, 44.78], [-5.41, 1.58, 42.79], [-7.4, 0.14, 42.79], [-7.4, 4.46, 40.81], [-5.41, 3.03, 40.81], [-5.41, 1.58, 38.83], [-7.4, 0.14, 38.83], [-7.4, 4.46, 36.85], [-5.41, 3.03, 36.85], [-5.41, 1.58, 34.9], [-7.4, 0.14, 34.86], [-7.4, 4.47, 32.87], [-5.4, 3.04, 32.9], [-5.4, 1.22, 31.37], [-7.41, 0.05, 30.86]], "relaxed_positions_A": [[-5.97, 1.84, 7.14], [-7.46, 3.28, 7.14], [-5.97, 4.72, 7.14], [-7.46, 0.4, 7.14], [-7.46, 3.38, 9.21], [-5.97, 4.83, 9.21], [-7.46, 0.5, 9.21], [-5.97, 1.94, 9.21], [-5.97, 4.93, 11.28], [-7.46, 0.61, 11.28], [-5.97, 2.05, 11.28], [-7.46, 3.49, 11.28], [-7.46, 0.71, 13.36], [-5.97, 2.15, 13.36], [-7.46, 3.59, 13.36], [-5.97, 5.03, 13.36], [-5.97, 2.26, 15.43], [-7.46, 3.7, 15.43], [-5.97, 5.14, 15.43], [-7.46, 0.82, 15.43], [-7.46, 3.8, 17.5], [-5.97, 5.24, 17.5], [-7.46, 0.92, 17.5], [-5.97, 2.36, 17.5], [-5.97, 5.35, 19.57], [-7.46, 1.02, 19.57], [-5.97, 2.47, 19.57], [-7.46, 3.91, 19.57], [-7.46, 1.13, 21.65], [-5.97, 2.57, 21.65], [-7.46, 4.01, 21.65], [-5.97, 5.45, 21.65], [-5.97, 2.68, 23.68], [-7.46, 4.11, 23.65], [-5.96, 5.55, 23.7], [-7.46, 1.23, 23.66], [-7.46, 4.24, 25.7], [-5.96, 5.66, 25.77], [-7.46, 1.35, 25.72], [-5.96, 2.76, 25.77], [-8.87, -0.04, 27.8], [-7.46, 1.46, 27.69], [-8.93, 2.91, 27.72], [-7.46, 4.3, 27.66], [-2.99, 1.84, 7.14], [-4.48, 3.28, 7.14], [-2.99, 4.72, 7.14], [-4.48, 0.4, 7.14], [-4.48, 3.38, 9.21], [-2.99, 4.83, 9.21], [-4.48, 0.5, 9.21], [-2.99, 1.94, 9.21], [-2.99, 4.93, 11.28], [-4.48, 0.61, 11.28], [-2.99, 2.05, 11.28], [-4.48, 3.49, 11.28], [-4.48, 0.71, 13.36], [-2.99, 2.15, 13.36], [-4.48, 3.59, 13.36], [-2.99, 5.03, 13.36], [-2.99, 2.26, 15.43], [-4.48, 3.7, 15.43], [-2.99, 5.14, 15.43], [-4.48, 0.82, 15.43], [-4.48, 3.8, 17.5], [-2.99, 5.24, 17.5], [-4.48, 0.92, 17.5], [-2.99, 2.36, 17.5], [-2.99, 5.35, 19.57], [-4.48, 1.02, 19.57], [-2.99, 2.47, 19.57], [-4.48, 3.91, 19.57], [-4.48, 1.13, 21.65], [-2.99, 2.57, 21.65], [-4.48, 4.01, 21.65], [-2.99, 5.45, 21.65], [-2.98, 2.68, 23.71], [-4.47, 4.11, 23.68], [-2.98, 5.55, 23.73], [-4.47, 1.23, 23.74], [-4.47, 4.24, 25.77], [-2.98, 5.67, 25.82], [-4.48, 1.34, 25.8], [-2.98, 2.75, 25.85], [-6.06, -0.04, 27.81], [-4.55, 1.46, 28.0], [-5.99, 2.92, 27.72], [-4.52, 4.32, 27.76], [0.0, 1.84, 7.14], [-1.49, 3.28, 7.14], [0.0, 4.72, 7.14], [-1.49, 0.4, 7.14], [-1.49, 3.38, 9.21], [0.0, 4.83, 9.21], [-1.49, 0.5, 9.21], [0.0, 1.94, 9.21], [0.0, 4.93, 11.28], [-1.49, 0.61, 11.28], [0.0, 2.05, 11.28], [-1.49, 3.49, 11.28], [-1.49, 0.71, 13.36], [0.0, 2.15, 13.36], [-1.49, 3.59, 13.36], [0.0, 5.03, 13.36], [0.0, 2.26, 15.43], [-1.49, 3.7, 15.43], [0.0, 5.14, 15.43], [-1.49, 0.82, 15.43], [-1.49, 3.8, 17.5], [0.0, 5.24, 17.5], [-1.49, 0.92, 17.5], [0.0, 2.36, 17.5], [0.0, 5.35, 19.57], [-1.49, 1.02, 19.57], [0.0, 2.47, 19.57], [-1.49, 3.91, 19.57], [-1.49, 1.13, 21.65], [0.0, 2.57, 21.65], [-1.49, 4.01, 21.65], [0.0, 5.45, 21.65], [-0.0, 2.68, 23.71], [-1.49, 4.11, 23.7], [-0.0, 5.55, 23.73], [-1.49, 1.23, 23.76], [-1.49, 4.24, 25.81], [-0.0, 5.67, 25.81], [-1.49, 1.34, 25.84], [0.0, 2.75, 25.85], [-3.03, -0.06, 27.92], [-1.49, 1.48, 28.04], [-3.0, 2.95, 27.82], [-1.49, 4.32, 27.81], [-8.96, 1.84, 7.14], [-10.45, 3.28, 7.14], [-8.96, 4.72, 7.14], [-10.45, 0.4, 7.14], [-10.45, 3.38, 9.21], [-8.96, 4.83, 9.21], [-10.45, 0.5, 9.21], [-8.96, 1.94, 9.21], [-8.96, 4.93, 11.28], [-10.45, 0.61, 11.28], [-8.96, 2.05, 11.28], [-10.45, 3.49, 11.28], [-10.45, 0.71, 13.36], [-8.96, 2.15, 13.36], [-10.45, 3.59, 13.36], [-8.96, 5.03, 13.36], [-8.96, 2.26, 15.43], [-10.45, 3.7, 15.43], [-8.96, 5.14, 15.43], [-10.45, 0.82, 15.43], [-10.45, 3.8, 17.5], [-8.96, 5.24, 17.5], [-10.45, 0.92, 17.5], [-8.96, 2.36, 17.5], [-8.96, 5.35, 19.57], [-10.45, 1.02, 19.57], [-8.96, 2.47, 19.57], [-10.45, 3.91, 19.57], [-10.45, 1.13, 21.65], [-8.96, 2.57, 21.65], [-10.45, 4.01, 21.65], [-8.96, 5.45, 21.65], [-8.96, 2.68, 23.68], [-10.45, 4.11, 23.68], [-8.96, 5.55, 23.7], [-10.45, 1.23, 23.73], [-10.45, 4.24, 25.77], [-8.96, 5.66, 25.77], [-10.44, 1.34, 25.8], [-8.96, 2.76, 25.76], [0.06, -0.06, 27.91], [-10.38, 1.46, 27.99], [-11.92, 2.94, 27.82], [-10.41, 4.32, 27.76], [-11.41, 3.74, 47.44], [-1.46, 2.6, 48.07], [-9.41, 1.28, 46.03], [-11.41, -0.16, 45.94], [-11.4, 4.14, 43.95], [-9.41, 2.7, 43.99], [-9.42, 1.27, 42.0], [-11.41, -0.17, 42.0], [-11.41, 4.15, 40.02], [-9.42, 2.72, 40.02], [-9.42, 1.27, 38.04], [-11.41, -0.17, 38.04], [-11.41, 4.15, 36.06], [-9.42, 2.72, 36.06], [-9.38, 1.3, 34.03], [-11.38, -0.13, 34.14], [-11.44, 4.08, 32.28], [-9.42, 2.76, 32.02], [-9.69, 1.28, 30.08], [-11.55, -0.17, 30.42], [-3.45, 3.74, 47.44], [-5.44, 2.6, 48.07], [-1.45, 1.28, 46.03], [-3.45, -0.16, 45.94], [-3.44, 4.14, 43.95], [-1.45, 2.7, 43.99], [-1.45, 1.27, 42.0], [-3.44, -0.17, 42.0], [-3.44, 4.15, 40.02], [-1.45, 2.72, 40.02], [-1.45, 1.27, 38.04], [-3.44, -0.17, 38.04], [-3.44, 4.15, 36.06], [-1.45, 2.72, 36.06], [-1.46, 1.24, 34.09], [-3.48, -0.13, 34.14], [-3.43, 4.08, 32.29], [-1.46, 2.7, 32.14], [-1.48, 1.32, 30.11], [-3.34, -0.18, 30.42], [-7.43, 3.74, 47.44], [-9.42, 2.6, 48.07], [-5.43, 1.28, 46.03], [-7.43, -0.16, 45.94], [-7.42, 4.14, 43.95], [-5.43, 2.7, 43.99], [-5.44, 1.27, 42.0], [-7.43, -0.17, 42.0], [-7.43, 4.15, 40.02], [-5.44, 2.72, 40.02], [-5.44, 1.27, 38.04], [-7.43, -0.17, 38.04], [-7.43, 4.15, 36.06], [-5.44, 2.72, 36.06], [-5.48, 1.3, 34.04], [-7.43, -0.18, 34.06], [-7.43, 4.21, 32.02], [-5.44, 2.76, 32.03], [-5.18, 1.29, 30.07], [-7.43, 0.08, 30.23]], "largest_force_eV_per_A": 0.073}, "run_times": ["structure search with the learned potential PET-MAD and D3 (236 atoms): 240 s on 16 vCPUs (AMD EPYC).", "r²SCAN+rVV10 potentials and edges of a bulk crystal in our DFT code, 2 runs (2 to 4 atoms): 5 s each on 16 vCPUs (AMD EPYC, Intel Xeon).", "HSE06 band edges of a bulk crystal in our DFT code, 2 runs (2 to 4 atoms): 6 to 26 s each on 16 vCPUs (AMD EPYC, Intel Xeon).", "r²SCAN+rVV10 relaxation of a slab in our DFT code, 3 runs (236 atoms): 993 to 3,753 s each on 60 vCPUs (AMD EPYC, Intel Xeon).", "r²SCAN+rVV10 single point of a slab in our DFT code (236 atoms): 389 s on 60 vCPUs (AMD EPYC).", "r²SCAN+rVV10 relaxation of a slab in our DFT code, 2 runs (60 to 176 atoms): 43 to 876 s each on 16 vCPUs (AMD EPYC).", "r²SCAN+rVV10 single point of a slab in our DFT code, 2 runs (60 to 176 atoms): 41 to 182 s each on 16 vCPUs (AMD EPYC, Intel Xeon)."]}